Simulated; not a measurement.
{"material": "P6₃/mmc WB₂(0001) on Pmc2₁ InGaN₂(100) [wurtzite (11-20)]", "family": "metals on semiconductors and insulators", "design": {"substrate": "InGaN2", "film": "WB2", "fit": 1}, "method": "One abrupt interface between two stoichiometric slabs in vacuum, at 0 K, with the film strained to the substrate. Indices are on the axes of each space group's standard setting. Each crystal was relaxed beforehand in r²SCAN+rVV10 in VASP. The learned potential PET-MAD ranked its faces and endings, and with D3 chose the arrangement, and but for magnetic metals and some other magnets set the film's thinning and inner displacements and each slab's far face, which DFT holds as they are. r²SCAN+rVV10 in our DFT code (PAW, 480 eV, dipole correction) relaxed up to 6 Å on each side of the interface, and the same atoms of each slab alone, for up to three pairs of endings. The values are those of the pair with the highest work of separation less the cost of its two cuts, which is the potential's less what the bare slabs gain in DFT. Band edges are those of the unstrained bulk crystals in HSE06, plus any spin–orbit shift from r²SCAN in VASP, lined up by the atoms' potentials in each slab's middle, and followed to the interface along any field there.", "check_against_measurements": {"summary": "The barriers were compared with published measurements on 249 pairs, whatever face was measured and with a pair's two barriers related by its measured gap, and were 0.45 eV off for electrons and 0.53 for holes (root mean square), with the largest misses on wide gaps. Their differences between two substrates under one metal beat predicting none, though for electrons only narrowly without the gaps of over 5 eV, but those between two metals on one substrate didn't: they were 0.44 eV off against 0.38, though 70% of those measured at 0.2 eV or more had the right sign. The works were compared with those of 62 pairs, mostly from liquid drops on ceramics or glass and then raised by 28% (the median by which the solid metals' calculated surface energies exceed their liquids' measured surface tensions), and were 0.76 J/m² too high on average, most of all on nitrides, SiC and diamond, and their differences were worse than predicting none (1.04 against 0.54 J/m²). The dipole is unchecked. Where two metals' barriers were calculated to differ by 0.65 eV or more, the measured difference was typically a third of that, so a ranking of metals is the calculation's, and may not hold in real contacts. The 25 electron barriers that were calculated at 0.6 eV or less, with 1.5 eV or more for holes, were 0.5 eV too low on average. About a fifth of the library was added after this comparison: most of its magnets, ordered alloys and semimetals, every crystal of over 24 atoms, and those with Pr, Nd or a noble gas. Eleven electron barriers with those metals, seven of them Cr's, were then 0.77 eV off, or 0.43 without Cr on BN, which was 2.2 eV too low. Three more were stopped unfinished.", "properties": {"electron barrier": {"bar": "missed, with an error in a change of substrate of 0.63 eV, against a bar of 0.40 and 1.31 for predicting no change", "least_change_taken_as_resolved": "0.65 eV"}, "hole barrier": {"bar": "missed, with an error in a change of substrate of 0.80 eV, against a bar of 0.40 and 1.71 for predicting no change", "least_change_taken_as_resolved": "0.8 eV"}}, "failed": {"a barrier's change between two metals on one substrate": "an error of 0.44 eV, against a bar of 0.40 and 0.38 for predicting no change", "work of separation": "an error in a change of 1.04 J/m², against a bar of 0.45 and 0.54 for predicting no change"}}, "known_limit": "Against measurements of liquid metals on crystals with a gap, this method's works of separation did worse than predicting no change. They are those of ideal, clean faces, and can be many times the measured ones, above all on diamond, SiC and nitrides.", "warnings": ["Under this face, InGaN₂'s ordered cell has planes with unlike shares of In and Ga, where a random alloy's are alike. So its bare levels and the values belong to this ordering and ending, and needn't be the alloy's.", "InGaN₂ is a small ordered cell, which stands for a crystal whose mixed atoms are usually disordered. Its gap and band edges may differ from a random one's by a few tenths of an eV.", "Nothing tests how far the two crystals would react in time, or whether this interface could be grown. Other faces, endings or oxygen contents can give very different values."], "caution": "Some of these results are doubtful; see the notes after them.", "substrate": {"formula": "InGaN2", "space_group": "Pmc2_1", "lattice_lengths_A": [3.341, 5.848, 5.45], "face": "(100)", "cells_in_the_ending": 1, "outer_planes_before_relaxing": "In₂N₂, Ga₂N₂ at 1.7 Å", "on_the_relaxed_bare_face": "each element's outermost atom lies at a depth of 0.0 Å for N, 0.1 Å for In and 1.6 Å for Ga", "hse06_gap_eV": 1.59, "r2scan_rvv10_gap_without_spin_orbit_coupling_eV": 0.82, "spin_orbit_coupling_included": true, "bare_ionisation_energy_eV": 5.53, "bare_electron_affinity_eV": 3.94}, "film": {"formula": "WB2", "space_group": "P6_3/mmc", "lattice_lengths_A": [3.006, 3.006, 13.93], "face": "(0001)", "cells_in_the_ending": 1, "outer_planes_before_relaxing": "W, B at 1.6 Å, B at 2.2 Å", "on_the_relaxed_bare_face": "each element's outermost atom lies at a depth of 0.0 Å for W and 1.5 Å for B", "note": "The lattice lengths are the unstrained crystal's, and the bare levels the strained film's.", "bare_work_function_eV": 4.92}, "fit": "4 cells of WB₂(0001) on 1 of InGaN₂(100), with [1-100] along [001], in 31.9 Å² and 104 atoms; the film is strained by +4.7% and −2.7% in the plane and −0.4% along its normal", "values": {"electron_barrier_eV": -0.16, "hole_barrier_eV": 1.75, "work_of_separation_J_per_m2": 3.74, "shortest_distance_across_A": 1.99, "interface_dipole_eV": 1.14}, "standard_errors": {"work_of_separation_J_per_m2": 0.05, "electron_barrier_eV": 0.21, "hole_barrier_eV": 0.21, "interface_dipole_eV": 0.56, "shortest_distance_across_A": 0.05}, "definitions": {"electron_barrier_eV": "The substrate's conduction edge less the Fermi level.", "hole_barrier_eV": "The Fermi level less the substrate's valence edge.", "work_of_separation_J_per_m2": "The energy to part the interface into two relaxed slabs, with the film still strained.", "shortest_distance_across_A": "The shortest distance between an atom of the substrate and one of the film.", "interface_dipole_eV": "How far joining raises the film's levels against the substrate's, from where a common vacuum level puts them.", "standard_errors": "Rough allowances for tied endings, a field in a slab, charge in r²SCAN's bands or a semimetal's gap on the k-mesh. They aren't statistical, and leave out the method's own error."}, "search": ["the learned potential PET-MAD, with D3's dispersion, relaxed 64 placings of 4 pairs of endings, and has a work of separation of 4.05 J/m² for this one", "InGaN₂ ends, before relaxing and in one cell of its face, in In₂N₂, Ga₂N₂ at 1.7 Å", "WB₂ ends, before relaxing and in one cell of its face, in W, B at 1.6 Å, B at 2.2 Å", "InGaN₂'s indices are on its ordered cell's axes, and its (100) is the (11-20) face of its parent wurtzite"], "other_endings": ["in the same DFT with InGaN₂ ending in Ga₂N₂, In₂N₂ at 1.7 Å, which ranks 0.10 J/m² behind: electron barrier −0.29 eV, hole barrier 1.88 eV, dipole +0.09 eV and work of separation 3.65 J/m², with a bare ionisation energy of 6.71 eV for InGaN₂ and W–N nearest across (its joined cell's furthest atom, of N, moved 1.07 Å; less sure, for charge in r²SCAN's own bands, a negative barrier and the start of a reaction or of mixing)", "another pair of endings ties with the first, in this ranking or in the potential's alone, so its values could have come first"], "bonding": "shortest distance across 1.99 Å (W–N, the film's atom first); contacts within 1.17 times their covalent radii and 0.7 Å of both atoms' shortest: W–N 12.6 per nm² at 1.99–2.11 Å", "structure": {"cell_A": [[5.45, 0.0, 0.0], [0.0, 5.848, 0.0], [0.0, 0.0, 50.4]], "symbols": "Ga Ga N N In In N N Ga Ga N N In In N N Ga Ga N N In In N N Ga Ga N N In In N N Ga Ga N N In In N N Ga Ga N N In In N N Ga Ga N N In In N N B B W B B W B B W B B W B B W B B W B B W B B W B B W B B W B B W B B W B B W B B W B B W B B W", "substrate_atoms": 56, "positions_from_the_learned_potential_A": [[2.82, 3.64, 7.41], [0.09, 2.21, 7.41], [4.62, 3.78, 7.08], [1.89, 2.07, 7.09], [5.43, 4.88, 8.72], [2.7, 0.97, 8.72], [2.15, 4.76, 8.83], [4.87, 1.09, 8.83], [2.74, 3.85, 10.5], [0.01, 2.0, 10.5], [4.68, 3.78, 10.45], [1.96, 2.07, 10.45], [0.0, 4.84, 12.14], [2.73, 1.01, 12.14], [2.17, 4.77, 12.14], [4.9, 1.08, 12.14], [2.73, 3.86, 13.81], [0.01, 1.99, 13.81], [4.68, 3.76, 13.81], [1.95, 2.09, 13.81], [0.0, 4.84, 15.48], [2.73, 1.01, 15.48], [2.17, 4.77, 15.48], [4.9, 1.08, 15.48], [2.73, 3.86, 17.15], [0.01, 1.99, 17.15], [4.68, 3.76, 17.15], [1.95, 2.09, 17.15], [0.0, 4.84, 18.82], [2.73, 1.01, 18.82], [2.17, 4.77, 18.82], [4.9, 1.08, 18.82], [2.73, 3.86, 20.49], [0.01, 1.99, 20.49], [4.68, 3.76, 20.49], [1.95, 2.09, 20.49], [0.0, 4.84, 22.16], [2.73, 1.01, 22.16], [2.17, 4.77, 22.16], [4.9, 1.08, 22.16], [2.73, 3.86, 23.83], [0.01, 1.99, 23.83], [4.68, 3.76, 23.83], [1.95, 2.09, 23.83], [5.44, 4.83, 25.49], [2.73, 1.0, 25.48], [2.17, 4.76, 25.52], [4.9, 1.07, 25.48], [2.7, 3.87, 27.18], [0.02, 1.97, 27.15], [4.65, 3.73, 27.2], [1.95, 2.07, 27.19], [5.34, 5.05, 28.74], [3.01, 1.08, 28.77], [2.11, 4.8, 28.83], [0.19, 2.2, 29.94], [3.76, 5.05, 43.3], [0.13, 5.05, 43.32], [4.69, 0.66, 41.75], [0.18, 5.05, 40.16], [4.69, 0.66, 39.51], [0.18, 5.05, 37.95], [3.82, 5.05, 36.37], [4.73, 0.66, 36.37], [0.18, 5.05, 34.79], [4.69, 0.65, 33.23], [0.21, 5.05, 32.55], [4.71, 0.7, 31.06], [3.76, 2.12, 43.3], [0.13, 2.12, 43.32], [4.69, 3.59, 41.75], [0.18, 2.12, 40.16], [4.69, 3.58, 39.51], [0.18, 2.12, 37.95], [3.82, 2.12, 36.37], [4.73, 3.58, 36.37], [0.17, 2.12, 34.82], [4.7, 3.59, 33.25], [0.16, 2.11, 32.64], [4.68, 3.54, 31.1], [1.04, 0.66, 43.3], [2.86, 0.66, 43.32], [1.96, 2.12, 41.75], [2.9, 0.66, 40.16], [1.96, 2.12, 39.51], [2.9, 0.66, 37.95], [1.09, 0.66, 36.37], [2.0, 2.12, 36.37], [2.9, 0.65, 34.79], [1.96, 2.11, 33.25], [2.89, 0.64, 32.55], [1.86, 2.18, 31.1], [1.04, 3.58, 43.3], [2.86, 3.58, 43.32], [1.96, 5.05, 41.75], [2.9, 3.58, 40.16], [1.96, 5.04, 39.51], [2.9, 3.58, 37.95], [1.09, 3.58, 36.37], [2.0, 5.05, 36.37], [2.89, 3.59, 34.81], [1.97, 5.05, 33.2], [2.88, 3.6, 32.58], [2.05, 4.96, 30.83]], "relaxed_positions_A": [[2.82, 3.64, 7.41], [0.09, 2.21, 7.41], [4.62, 3.78, 7.08], [1.89, 2.07, 7.09], [5.43, 4.88, 8.72], [2.7, 0.97, 8.72], [2.15, 4.76, 8.83], [4.87, 1.09, 8.83], [2.74, 3.85, 10.5], [0.01, 2.0, 10.5], [4.68, 3.78, 10.45], [1.96, 2.07, 10.45], [0.0, 4.84, 12.14], [2.73, 1.01, 12.14], [2.17, 4.77, 12.14], [4.9, 1.08, 12.14], [2.73, 3.86, 13.81], [0.01, 1.99, 13.81], [4.68, 3.76, 13.81], [1.95, 2.09, 13.81], [0.0, 4.84, 15.48], [2.73, 1.01, 15.48], [2.17, 4.77, 15.48], [4.9, 1.08, 15.48], [2.73, 3.86, 17.15], [0.01, 1.99, 17.15], [4.68, 3.76, 17.15], [1.95, 2.09, 17.15], [0.0, 4.84, 18.82], [2.73, 1.01, 18.82], [2.17, 4.77, 18.82], [4.9, 1.08, 18.82], [2.73, 3.86, 20.49], [0.01, 1.99, 20.49], [4.68, 3.76, 20.49], [1.95, 2.09, 20.49], [0.0, 4.84, 22.16], [2.73, 1.01, 22.16], [2.17, 4.77, 22.16], [4.9, 1.08, 22.16], [2.73, 3.86, 23.83], [0.01, 1.99, 23.83], [4.68, 3.76, 23.83], [1.95, 2.09, 23.83], [5.44, 4.81, 25.52], [2.72, 1.0, 25.5], [2.16, 4.75, 25.51], [4.89, 1.06, 25.46], [2.69, 3.86, 27.21], [0.0, 1.93, 27.15], [4.65, 3.7, 27.21], [1.94, 2.06, 27.2], [5.38, 5.04, 28.74], [3.01, 1.03, 28.75], [2.11, 4.83, 28.81], [0.21, 2.24, 30.01], [3.78, 5.07, 43.34], [0.14, 5.07, 43.35], [4.7, 0.69, 41.78], [0.19, 5.07, 40.19], [4.7, 0.69, 39.54], [0.19, 5.07, 37.99], [3.83, 5.07, 36.41], [4.74, 0.69, 36.41], [0.19, 5.07, 34.82], [4.69, 0.67, 33.23], [0.2, 5.06, 32.57], [4.7, 0.72, 31.07], [3.78, 2.15, 43.34], [0.14, 2.15, 43.35], [4.7, 3.61, 41.78], [0.19, 2.15, 40.19], [4.7, 3.61, 39.54], [0.19, 2.15, 37.99], [3.83, 2.15, 36.41], [4.74, 3.61, 36.41], [0.18, 2.15, 34.83], [4.68, 3.63, 33.25], [0.16, 2.14, 32.65], [4.67, 3.58, 31.12], [1.05, 0.69, 43.34], [2.87, 0.69, 43.35], [1.97, 2.15, 41.78], [2.91, 0.69, 40.19], [1.98, 2.15, 39.54], [2.91, 0.69, 37.99], [1.1, 0.69, 36.41], [2.01, 2.15, 36.41], [2.89, 0.68, 34.83], [1.98, 2.14, 33.23], [2.88, 0.68, 32.55], [1.88, 2.2, 31.09], [1.05, 3.61, 43.34], [2.87, 3.61, 43.35], [1.97, 5.08, 41.78], [2.91, 3.61, 40.19], [1.98, 5.07, 39.54], [2.91, 3.61, 37.99], [1.1, 3.61, 36.41], [2.01, 5.07, 36.41], [2.89, 3.63, 34.83], [1.97, 5.08, 33.18], [2.89, 3.61, 32.6], [2.04, 5.01, 30.91]], "largest_force_eV_per_A": 0.067}, "notes_on_the_results": {"warnings": ["The Fermi level has reached r²SCAN's own conduction band, whose carriers hold it back, so the barriers are less sure. The edges are read just behind the relaxed atoms.", "A negative barrier's size isn't reliable, since the edges were corrected after the charge had settled, and the k-mesh misses the band's extremum. It means that there is little or no barrier, and that the other is about the gap.", "The joined cell has rearranged, moving an atom of N in InGaN₂ by 1.8 Å, and another search could end elsewhere.", "The crystals have begun to react or mix, and the values include that. These atoms have lost at least half of their shortest bonds to their own crystal, and are bonded to the other: 1 N of InGaN₂ (from In to W)."]}, "run_times": ["structure search with the learned potential PET-MAD and D3 (104 atoms): 245 s on 16 vCPUs (AMD EPYC).", "r²SCAN+rVV10 potentials and edges of a bulk crystal in our DFT code (8 atoms): 4 s on 16 vCPUs (AMD EPYC).", "HSE06 band edges of a bulk crystal in our DFT code (8 atoms): 22 s on 16 vCPUs (AMD EPYC).", "r²SCAN+rVV10 relaxation of a slab in our DFT code, 5 runs (48 to 104 atoms): 32 to 355 s each on 16 vCPUs (AMD EPYC, Intel Xeon).", "r²SCAN+rVV10 single point of a slab in our DFT code, 5 runs (48 to 104 atoms): 22 to 163 s each on 16 vCPUs (AMD EPYC)."]}